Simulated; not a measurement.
{"series": "Selective deposition: Ru(tmm)(CO)₃ [tricarbonyl(trimethylenemethane)ruthenium] on a layer of Si(nPr)Cl₃ [trichloro(propyl)silane] on each surface", "what_changes": "the surface", "about": "These values are gathered from the members' own records, and the series may have further members that aren't given here. A pair of members is compared in the methods that have both. The methods disagree on it if two put it in opposite orders, each by more than any stated margin, and it's otherwise too close to tell if one is within that margin. Signs are counted likewise. A percentage is null where the mean size is within the margin. Agreement between methods doesn't show that they're right.", "quantities": [{"quantity": "the whole precursor's adsorption energy on the full layer, in eV", "methods_and_checks": ["Plane-wave PAW DFT on slabs in the DFT code. Learned potentials proposed the structures, r²SCAN+rVV10 converged them, and any other method is a single point on those. Energies have no zero-point terms. Each member has the fastest of its searched reactions, by transition-state theory at 250 °C and 10 Pa, so the sort can change along the series. A product can fall back until its by-product leaves, or until a further step uses it up, which is assumed to take a second. An H atom that splits off an arriving molecule on a metal is assumed not to return. The layer is one packing in a small periodic cell, on an ideal slab, and a missing molecule repeats in every cell. A real layer has a range of gaps, and boundaries and dirt, and can spread aside to make room. A co-reactant can also change it, as by hydrolysing a silane's remaining ligands. So these numbers don't say whether a real film grows. No barrier in a layer has been checked against a measurement. Forty cases on layers were searched again, from another seed and with twice the effort. In r²SCAN+rVV10, 76 bound states moved by 0.06 eV on average (5% of the binding), and three were lower by 0.2 to 0.9 eV. 126 reactions' tops moved by 0.15 eV (13% of their mean distance from the gas's level): 12 were lower by 0.2 to 1.3 eV, and 14 higher by 0.2 to 1.0. So the fastest rate at 250 °C moved over a hundredfold on 17 of 75 faces. Both searches share their potentials and their rules for sites, and can miss the same path. These are calculated steps on ideal slabs, and no forecast of whether or where a film grows, even where the methods agree. A rule that we built on such steps called 22 of 50 published cases of selective deposition rightly (44%), where always saying “no selectivity” gets 25."], "members": [{"member": "amorphous Si₃N₄ with 4.3 NH₂ and 4.3 NH per nm²", "r²SCAN+rVV10": -0.62, "rev-vdW-DF2": -0.55, "optB88-vdW": -0.83, "HSE06-D3(BJ)": -0.64, "ωB97M-V": -0.69}, {"member": "bare Cu(111)", "r²SCAN+rVV10": -0.56, "rev-vdW-DF2": -0.47, "optB88-vdW": -0.68}, {"member": "bare Ru(0001)", "r²SCAN+rVV10": -1.41, "rev-vdW-DF2": -1.09, "optB88-vdW": -1.16}]}, {"quantity": "the energy of the fastest reaction's top on the full layer, from the reactants, in eV", "methods_and_checks": ["Plane-wave PAW DFT on slabs in the DFT code. Learned potentials proposed the structures, r²SCAN+rVV10 converged them, and any other method is a single point on those. Energies have no zero-point terms. Each member has the fastest of its searched reactions, by transition-state theory at 250 °C and 10 Pa, so the sort can change along the series. A product can fall back until its by-product leaves, or until a further step uses it up, which is assumed to take a second. An H atom that splits off an arriving molecule on a metal is assumed not to return. The layer is one packing in a small periodic cell, on an ideal slab, and a missing molecule repeats in every cell. A real layer has a range of gaps, and boundaries and dirt, and can spread aside to make room. A co-reactant can also change it, as by hydrolysing a silane's remaining ligands. So these numbers don't say whether a real film grows. No barrier in a layer has been checked against a measurement. Forty cases on layers were searched again, from another seed and with twice the effort. In r²SCAN+rVV10, 76 bound states moved by 0.06 eV on average (5% of the binding), and three were lower by 0.2 to 0.9 eV. 126 reactions' tops moved by 0.15 eV (13% of their mean distance from the gas's level): 12 were lower by 0.2 to 1.3 eV, and 14 higher by 0.2 to 1.0. So the fastest rate at 250 °C moved over a hundredfold on 17 of 75 faces. Both searches share their potentials and their rules for sites, and can miss the same path. These are calculated steps on ideal slabs, and no forecast of whether or where a film grows, even where the methods agree. A rule that we built on such steps called 22 of 50 published cases of selective deposition rightly (44%), where always saying “no selectivity” gets 25."], "members": [{"member": "amorphous Si₃N₄ with 4.3 NH₂ and 4.3 NH per nm²", "note": "Ru(tmm)(CO)₃ → Ru(tmm)(CO)₂* + CO. Its top is a constrained structure, and no saddle.", "r²SCAN+rVV10": 1.92, "rev-vdW-DF2": 2.02, "optB88-vdW": 1.62, "HSE06-D3(BJ)": 1.89, "ωB97M-V": 1.53}, {"member": "bare Cu(111)", "note": "Ru(tmm)(CO)₃ → Ru(tmm)(CO)₂* + CO*. Somewhere on its path inhibitors have moved across the face, with no barrier calculated for that.", "r²SCAN+rVV10": 1.42, "rev-vdW-DF2": 1.69, "optB88-vdW": 1.51}, {"member": "bare Ru(0001)", "note": "Ru(tmm)(CO)₃ → Ru(tmm)(CO)₂* + CO*. Somewhere on its path inhibitors have moved across the face, with no barrier calculated for that.", "r²SCAN+rVV10": -3.23, "rev-vdW-DF2": -2.75, "optB88-vdW": -2.68}]}, {"quantity": "the whole precursor's adsorption energy on the layer with one molecule missing, in eV", "methods_and_checks": ["Plane-wave PAW DFT on slabs in the DFT code. Learned potentials proposed the structures, r²SCAN+rVV10 converged them, and any other method is a single point on those. Energies have no zero-point terms. Each member has the fastest of its searched reactions, by transition-state theory at 250 °C and 10 Pa, so the sort can change along the series. A product can fall back until its by-product leaves, or until a further step uses it up, which is assumed to take a second. An H atom that splits off an arriving molecule on a metal is assumed not to return. The layer is one packing in a small periodic cell, on an ideal slab, and a missing molecule repeats in every cell. A real layer has a range of gaps, and boundaries and dirt, and can spread aside to make room. A co-reactant can also change it, as by hydrolysing a silane's remaining ligands. So these numbers don't say whether a real film grows. No barrier in a layer has been checked against a measurement. Forty cases on layers were searched again, from another seed and with twice the effort. In r²SCAN+rVV10, 76 bound states moved by 0.06 eV on average (5% of the binding), and three were lower by 0.2 to 0.9 eV. 126 reactions' tops moved by 0.15 eV (13% of their mean distance from the gas's level): 12 were lower by 0.2 to 1.3 eV, and 14 higher by 0.2 to 1.0. So the fastest rate at 250 °C moved over a hundredfold on 17 of 75 faces. Both searches share their potentials and their rules for sites, and can miss the same path. These are calculated steps on ideal slabs, and no forecast of whether or where a film grows, even where the methods agree. A rule that we built on such steps called 22 of 50 published cases of selective deposition rightly (44%), where always saying “no selectivity” gets 25."], "members": [{"member": "amorphous Si₃N₄ with 4.3 NH₂ and 4.3 NH per nm²", "r²SCAN+rVV10": -0.52, "rev-vdW-DF2": -0.44, "optB88-vdW": -0.66, "HSE06-D3(BJ)": -0.54, "ωB97M-V": -0.57}, {"member": "bare Cu(111)", "r²SCAN+rVV10": -1.22, "rev-vdW-DF2": -0.57, "optB88-vdW": -0.64}, {"member": "bare Ru(0001)", "r²SCAN+rVV10": -3.81, "rev-vdW-DF2": -3.24, "optB88-vdW": -3.07}]}, {"quantity": "the energy of the fastest reaction's top on the layer with one molecule missing, from the reactants, in eV", "methods_and_checks": ["Plane-wave PAW DFT on slabs in the DFT code. Learned potentials proposed the structures, r²SCAN+rVV10 converged them, and any other method is a single point on those. Energies have no zero-point terms. Each member has the fastest of its searched reactions, by transition-state theory at 250 °C and 10 Pa, so the sort can change along the series. A product can fall back until its by-product leaves, or until a further step uses it up, which is assumed to take a second. An H atom that splits off an arriving molecule on a metal is assumed not to return. The layer is one packing in a small periodic cell, on an ideal slab, and a missing molecule repeats in every cell. A real layer has a range of gaps, and boundaries and dirt, and can spread aside to make room. A co-reactant can also change it, as by hydrolysing a silane's remaining ligands. So these numbers don't say whether a real film grows. No barrier in a layer has been checked against a measurement. Forty cases on layers were searched again, from another seed and with twice the effort. In r²SCAN+rVV10, 76 bound states moved by 0.06 eV on average (5% of the binding), and three were lower by 0.2 to 0.9 eV. 126 reactions' tops moved by 0.15 eV (13% of their mean distance from the gas's level): 12 were lower by 0.2 to 1.3 eV, and 14 higher by 0.2 to 1.0. So the fastest rate at 250 °C moved over a hundredfold on 17 of 75 faces. Both searches share their potentials and their rules for sites, and can miss the same path. These are calculated steps on ideal slabs, and no forecast of whether or where a film grows, even where the methods agree. A rule that we built on such steps called 22 of 50 published cases of selective deposition rightly (44%), where always saying “no selectivity” gets 25."], "members": [{"member": "amorphous Si₃N₄ with 4.3 NH₂ and 4.3 NH per nm²", "note": "Ru(tmm)(CO)₃ → Ru(tmm)(CO)₂* + CO, at another place.", "r²SCAN+rVV10": 1.56, "rev-vdW-DF2": 1.61, "optB88-vdW": 1.27, "HSE06-D3(BJ)": 1.47, "ωB97M-V": 1.26}, {"member": "bare Cu(111)", "note": "Ru(tmm)(CO)₃ → Ru(tmm)(CO)₂* + CO*. Somewhere on its path inhibitors have moved across the face, with no barrier calculated for that.", "r²SCAN+rVV10": -0.8, "rev-vdW-DF2": -0.14, "optB88-vdW": -0.19}, {"member": "bare Ru(0001)", "note": "Ru(tmm)(CO)₃ → Ru(tmm)(CO)₂* + CO*. Somewhere on its path inhibitors have moved across the face, with no barrier calculated for that.", "r²SCAN+rVV10": -3.82, "rev-vdW-DF2": -3.26, "optB88-vdW": -3.2}]}]}